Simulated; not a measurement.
{"series": "Adsorption of the compounds MCp2 on Ir(111), with a quarter layer of O in fcc hollows (2×2)", "what_changes": "the central atom M", "about": "These values are gathered from the members' own records, and the series may have further members that aren't given here. A pair of members is compared in the methods that have both. The methods disagree on it if two put it in opposite orders, each by more than any stated margin, and it's otherwise too close to tell if one is within that margin. Signs are counted likewise. A percentage is null where the mean size is within the margin. Agreement between methods doesn't show that they're right.", "quantities": [{"quantity": "adsorption energy, in eV", "methods_and_checks": ["Plane-wave PAW DFT, with one adsorbate in a periodic slab's cell. A learned potential proposed the poses, r²SCAN+rVV10 relaxed the best, and the other functionals took its lowest structure, which they relaxed again on metals and left as it was elsewhere, so another form may be lower in them. Each value is for the lowest structure found in which the adsorbate stays whole, counted from the clean slab and the free adsorbate, and is negative for binding. A member that reacted in every start, or in effect in its lowest structure, is missing. Reactions weren't searched for and no barrier was calculated, so a member with no remark on a lower product may be only metastable too. Members can also differ in their cell, as each one's coverage shows, and unlike surfaces in their slab's thickness and in how fully they're ended."], "members": [{"member": "MgCp2", "note": "1.0 per nm²; Mg bonded to the surface's Ir at 2.64 Å, with 3 Mg–C bonds much stretched; its class is unchecked against measurements; its own record has a doubt", "r²SCAN+rVV10": -2.35, "rev-vdW-DF2": -2.03, "vdW-DF2": -1.35}, {"member": "CoCp2", "note": "1.0 per nm²; C partly bonded to the surface's Ir at 2.65 Å; its class is unchecked against measurements", "r²SCAN+rVV10": -1.88, "rev-vdW-DF2": -1.83, "vdW-DF2": -1.39}, {"member": "NiCp2", "note": "1.0 per nm²; Ni bonded to the surface's Ir at 2.48 Å, with 6 Ni–C bonds much stretched; its class is unchecked against measurements; its own record has a doubt", "r²SCAN+rVV10": -1.95, "rev-vdW-DF2": -1.98, "vdW-DF2": -1.29}, {"member": "RuCp2", "note": "1.0 per nm²; C bonded to the surface's Ir at 2.10 Å, with 1 C–H bond much stretched; its class is unchecked against measurements; its own record has a doubt", "r²SCAN+rVV10": -1.25, "rev-vdW-DF2": -0.96, "vdW-DF2": -0.69}], "agreement": {"margin": 0.05, "all methods": {"on_each_member's_sign": {"agree": 4, "disagree": 0}, "on_each_pair's_order": {"agree": 3, "disagree": 1, "too_close_to_tell": 2}}, "rev-vdW-DF2 against r²SCAN+rVV10": {"on_each_member's_sign": {"agree": 4, "disagree": 0}, "on_each_pair's_order": {"agree": 5, "disagree": 0, "too_close_to_tell": 1}, "mean_difference": 0.158, "mean_absolute_difference_as_percent_of_the_mean_size": 9.3, "mean_absolute_difference_in_changes_between_members_as_percent_of_their_mean_size": 38.3}, "vdW-DF2 against r²SCAN+rVV10": {"on_each_member's_sign": {"agree": 4, "disagree": 0}, "on_each_pair's_order": {"agree": 4, "disagree": 1, "too_close_to_tell": 1}, "mean_difference": 0.677, "mean_absolute_difference_as_percent_of_the_mean_size": 36.5, "mean_absolute_difference_in_changes_between_members_as_percent_of_their_mean_size": 48.4}}}]}